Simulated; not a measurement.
{"formula": "Sr4RhTaO8", "space_group": "Cmmm", "property": "infrared spectrum", "method": {"name": "r²SCAN, from the harmonic vibrations at Γ and the Born charges", "program": "dft", "known_error": "In our tests of r²SCAN on 200 measured infrared and Raman lines of 41 crystals, half of the frequencies were within 1.6% and nine in ten within 7%, soft ones worst, but no intensity was compared with a measurement."}, "notes": ["By symmetry, the optical modes are 6Ag + 5B1g + 2B2g + 5B3g, seen in Raman spectra alone; 7B1u + 6B2u + 7B3u, seen in infrared spectra alone; and Au, seen in neither.", "Only a few kinds of bond are examined in naming a mode's motion, so it may also stretch others.", "The lines are at their harmonic, transverse frequencies. Stability away from Γ wasn't calculated. Intensities are areas, averaged over directions and for a mole of the formula as it's written. A relative one has the largest as 100, and is null where symmetry forbids the line. Brackets give the direction of the field that is absorbed. Only the main shares of the kinetic energy are given.", "The values leave out spin–orbit coupling.", "The remaining notes are on the crystal's structure and ground state.", "In our tests on compounds of Rh, Ir, Pd, Pt or Au with oxygen or a halogen, the gap in r²SCAN was typically 30 to 50% narrower than HSE06's, which may itself be too wide."], "caution": "Some of these results are doubtful; see the notes after them.", "values": {"infrared_active_lines": 20, "strongest_line_cm-1": 661, "its_intensity_km_per_mol": 2593, "total_intensity_km_per_mol": 12994, "highest_polar_longitudinal_frequency_cm-1": 783, "lines": [{"frequency_cm-1": 54, "symmetry": "B3g", "relative_intensity": null, "raman_active": true, "kinetic_energy": "O 57%, Sr 43%"}, {"frequency_cm-1": 83, "symmetry": "B1g", "relative_intensity": null, "raman_active": true, "kinetic_energy": "Sr 72%, O 28%"}, {"frequency_cm-1": 83, "symmetry": "B2g", "relative_intensity": null, "raman_active": true, "kinetic_energy": "O 100%"}, {"frequency_cm-1": 90, "symmetry": "B3u (∥ a)", "relative_intensity": 1, "raman_active": false, "kinetic_energy": "Sr 84%"}, {"frequency_cm-1": 104, "symmetry": "B1u (∥ c)", "relative_intensity": 5, "raman_active": false, "kinetic_energy": "Sr 74%, Ta 15%"}, {"frequency_cm-1": 106, "symmetry": "B3g", "relative_intensity": null, "raman_active": true, "kinetic_energy": "Sr 82%, O 18%"}, {"frequency_cm-1": 110, "symmetry": "B1g", "relative_intensity": null, "raman_active": true, "kinetic_energy": "Sr 84%, O 16%"}, {"frequency_cm-1": 131, "symmetry": "B3u (∥ a)", "relative_intensity": 24, "raman_active": false, "kinetic_energy": "Sr 61%, O 21%"}, {"frequency_cm-1": 135, "symmetry": "B2u (∥ b)", "relative_intensity": 1, "raman_active": false, "kinetic_energy": "Sr 82%"}, {"frequency_cm-1": 136, "symmetry": "B1u (∥ c)", "relative_intensity": 20, "raman_active": false, "kinetic_energy": "Sr 69%, O 19%"}, {"frequency_cm-1": 141, "symmetry": "B3g", "relative_intensity": null, "raman_active": true, "kinetic_energy": "Sr 73%, O 27%"}, {"frequency_cm-1": 166, "symmetry": "Ag", "relative_intensity": null, "raman_active": true, "kinetic_energy": "Sr 99%"}, {"frequency_cm-1": 176, "symmetry": "B2u (∥ b)", "relative_intensity": 9, "raman_active": false, "kinetic_energy": "Sr 53%, Ta 31%"}, {"frequency_cm-1": 194, "symmetry": "B1g", "relative_intensity": null, "raman_active": true, "kinetic_energy": "O 62%, Sr 38%"}, {"frequency_cm-1": 204, "symmetry": "B2u (∥ b)", "relative_intensity": 11, "raman_active": false, "kinetic_energy": "Rh 47%, Ta 26%, Sr 18%"}, {"frequency_cm-1": 205, "symmetry": "Ag", "relative_intensity": null, "raman_active": true, "kinetic_energy": "Sr 100%"}, {"frequency_cm-1": 205, "symmetry": "B3u (∥ a)", "relative_intensity": 4, "raman_active": false, "kinetic_energy": "O 66%, Ta 19%, Rh 16%"}, {"frequency_cm-1": 223, "symmetry": "B3g", "relative_intensity": null, "raman_active": true, "kinetic_energy": "O 98%"}, {"frequency_cm-1": 230, "symmetry": "B1u (∥ c)", "relative_intensity": 17, "raman_active": false, "kinetic_energy": "O 53%, Ta 37%"}, {"frequency_cm-1": 232, "symmetry": "B1g", "relative_intensity": null, "raman_active": true, "kinetic_energy": "O 94%"}, {"frequency_cm-1": 242, "symmetry": "B3u (∥ a)", "relative_intensity": 14, "raman_active": false, "kinetic_energy": "O 83%"}, {"frequency_cm-1": 251, "symmetry": "B1u (∥ c)", "relative_intensity": 2, "raman_active": false, "kinetic_energy": "O 76%, Rh 21%"}, {"frequency_cm-1": 319, "symmetry": "B3u (∥ a)", "relative_intensity": 14, "raman_active": false, "kinetic_energy": "O 49%, Ta 27%, Rh 19%"}, {"frequency_cm-1": 327, "symmetry": "Au", "relative_intensity": null, "raman_active": false, "kinetic_energy": "O 100%"}, {"frequency_cm-1": 341, "symmetry": "B1u (∥ c)", "relative_intensity": 13, "raman_active": false, "kinetic_energy": "O 65%, Ta 18%"}, {"frequency_cm-1": 364, "symmetry": "B3u (∥ a)", "relative_intensity": 18, "raman_active": false, "kinetic_energy": "O 70%, Rh 30%"}, {"frequency_cm-1": 364, "symmetry": "B1u (∥ c)", "relative_intensity": 17, "raman_active": false, "kinetic_energy": "O 70%, Rh 30%"}, {"frequency_cm-1": 376, "symmetry": "B3g", "relative_intensity": null, "raman_active": true, "kinetic_energy": "O 100%"}, {"frequency_cm-1": 383, "symmetry": "B2u (∥ b)", "relative_intensity": 53, "raman_active": false, "kinetic_energy": "O 76%"}, {"frequency_cm-1": 384, "symmetry": "B1g", "relative_intensity": null, "raman_active": true, "kinetic_energy": "O 99%"}, {"frequency_cm-1": 430, "symmetry": "Ag", "relative_intensity": null, "raman_active": true, "kinetic_energy": "O 100%"}, {"frequency_cm-1": 475, "symmetry": "B2u (∥ b)", "relative_intensity": 73, "raman_active": false, "kinetic_energy": "O 90%", "motion": "stretches Rh–O"}, {"frequency_cm-1": 501, "symmetry": "B2u (∥ b)", "relative_intensity": 6, "raman_active": false, "kinetic_energy": "O 95%", "motion": "stretches Ta–O"}, {"frequency_cm-1": 545, "symmetry": "Ag", "relative_intensity": null, "raman_active": true, "kinetic_energy": "O 99%", "motion": "stretches Rh–O"}, {"frequency_cm-1": 593, "symmetry": "Ag", "relative_intensity": null, "raman_active": true, "kinetic_energy": "O 100%", "motion": "stretches Ta–O"}, {"frequency_cm-1": 661, "symmetry": "B1u (∥ c)", "relative_intensity": 100, "raman_active": false, "kinetic_energy": "O 93%", "motion": "stretches Rh–O and Ta–O"}, {"frequency_cm-1": 664, "symmetry": "B3u (∥ a)", "relative_intensity": 99, "raman_active": false, "kinetic_energy": "O 93%", "motion": "stretches Rh–O and Ta–O"}, {"frequency_cm-1": 801, "symmetry": "B2g", "relative_intensity": null, "raman_active": true, "kinetic_energy": "O 100%", "motion": "stretches Ta–O and Rh–O"}, {"frequency_cm-1": 887, "symmetry": "Ag", "relative_intensity": null, "raman_active": true, "kinetic_energy": "O 100%", "motion": "stretches Ta–O and Rh–O"}]}, "structure": {"cell": {"a": 5.574, "b": 12.697, "c": 5.568}, "sites": [["Sr", "4i", 0, 0.3524, 0], ["Sr", "4j", 0, 0.1453, 0.5], ["Rh", "2a", 0, 0, 0], ["Ta", "2c", 0.5, 0, 0.5], ["O", "4i", 0, 0.1642, 0], ["O", "4j", 0, 0.34, 0.5], ["O", "8o", 0.2529, 0, 0.2539]], "relaxed_in": "r²SCAN", "starting_structure": "a guess, made by putting other elements into another crystal's structure, and relaxing or resizing it with learned potentials"}, "ground_state": {"method": "r²SCAN", "program": "dft", "energy_above_hull_meV_per_atom": 0, "magnetic_order": "none"}, "notes_on_the_results": {"notes": ["The second strongest line, at 664 cm⁻¹, is 99% as strong as the strongest, so a small error could make them change places.", "The Born charges, as means over directions and each element's atoms, are 2.52 for Sr, 2.13 for Rh, 7.32 for Ta and −2.44 for O. A line's dipole needn't follow from the mean Born charges, since their principal values run from −4.79 to −1.25 for O."]}, "run_times": {"this_property": ["r²SCAN DFPT Γ-point phonons, permittivity and Born charges with their ground state (14 atoms, 96 k-points, further k-points of its own for the field's response): 52 s on 16 vCPUs (AMD EPYC)."]}}